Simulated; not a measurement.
{"what": "One Ar atom of 35 eV hits a rearranged form of amorphous Al₂O₃ with F, along the normal, as an ion from a plasma would", "aimed_at": "a point 0.1 Å from the middle of the widest gap between the top atoms", "series": "Other records change one of the energy, the projectile, the angle, the aim and the surface.", "method": "Born–Oppenheimer dynamics on r²SCAN forces from plane-wave PAW DFT in VASP, at a cutoff of 400 eV, with the PAW files Al_GW, O_GW_new, H_GW, F_GW_new and Ar_GW, the Γ point, Gaussian smearing of 0.08 eV and no dipole correction. Our script moved the atoms by velocity Verlet, with a varying time step. The slab was relaxed in r²SCAN, to forces of 0.04 eV/Å, and starts at rest, with no thermal or zero-point motion. The Ar arrives as a neutral atom with 35 eV far from the surface, and stands for an ion that has been neutralised on its way in. The atoms at the slab's back are on weak springs, with friction and a mass of at least 16 daltons, so that they take up the shock as a deep solid would. Atoms over 6.0 Å to the side of the first contact have a weaker friction, which takes up what would have spread sideways, unless the projectile has touched them or they're off their sites. Spin-polarised states are tried as atoms come loose. They're also tried every 70 steps while a bond is broken. From 273 fs on, up to 32 more trials come every four steps while a recoil of B, C, N, O, S, Se, Mo or W that has been torn from its bonds has no moment, or has come back with a high spin (when a lower one is tried), and up to 20 of them every ten steps while a bond is broken and there's no spin. A torn recoil counts as loose. If a trial's state is lower, and the atom or group that gains the moment is loose, that gets the difference back as motion, having been pulled back by too high a state. Otherwise the difference is lost. Whatever comes clear of the slab is taken out of the cell, and its energy is corrected for the rest of its way by calculating it and the slab apart. The run ends 60 fs after the last atom had 1 eV or was on its way out, or at a limit of time or steps. It goes on for up to 510 fs after the hardest collision while a halogen, or a projectile heavier than He, is driven in and most of the energy is potential, since it may then rebound. If a bond has changed, an atom other than H is over 2 Å from its place, or the slab has gained or lost an atom, it's then relaxed with its back held, which is a sudden quench.", "surface": "The slab was cut from a glass that the learned potential PET-MAD-S 1.6 quenched from the melt, and that r²SCAN+rVV10 relaxed to zero stress. Its lower part is held, and carries three split water molecules. That potential placed the water, and annealed the slab, and r²SCAN+rVV10 then chose among several forms. The top's F atoms took the places of the hydroxyls from four split water molecules. This is one patch of 1.1 nm² of one glass, whose sites differ from each other and from other patches'. All that, and any count in its name, describes the surface as it was first made. A further search with nothing added, on learned potentials and then in DFT, found a rearranged form, which is the start here. Its energy against the first, in eV a cell, is -1.16 in r²SCAN+rVV10, -1.45 in RPBE and -1.20 in rev-vdW-DF2. Back bonds broken: 5 Al–O and 3 Al–F. New ones: 3 Al–F and 3 Al–O. Some F has gone into the slab, down to 3.6 Å under its top cation. A real surface needn't have this form. For this impact it was repeated sideways, to 2 times the area. The cell is Al₇₂O₁₀₆F₁₆H₁₂, over 222 Å², and 11.4 Å thick. Here only 60 atoms count as its back, and the rest are free.", "known_errors": "This is one trajectory, and no yield or mean. The first collision changes smoothly with the aim and the energy, but what leaves and what damage stays can change wholly with a shift of a few tenths of an Å, as a real surface's vibrations would bring. The surface is undamaged, where one under a plasma is soon disordered. The electrons stay in their ground state, so an ion's neutralisation energy and any heating of the electrons are left out. Along the part of its path that lies no more than 1 Å outside the slab, Lindhard and Scharff's formula puts the projectile's loss to them at 1.9 eV (5% of its energy), which is only a rough guide for so slow an atom, and ignores the slab's gap, which should lessen it. The usual cells' sizes and frictions were tested with the learned potential NEP89 and a ZBL repulsion, on 780 impacts of Ar at 25 to 75 eV on 13 surfaces, against cells of about 800 to 1,500 atoms, which for the amorphous ones were wider but no deeper. The projectile's fate was the same in 97%, and the energy that it kept differed by a mean 0.4% of the impact's. Where either cell lost an atom off its top, both lost as many in about 70%. The counts of broken bonds differed by 28% of their mean. This sort of impact hasn't been checked against measurements.", "depths": "Depths count down from the host's top, which is the highest atom of its own elements in the slab at rest, outside any loose molecule, and are negative above that. Bonds are judged by distance.", "first_atoms_near_the_line_of_flight_in_r²SCAN": [{"atom": "Al", "depth_Å": 1.35, "off_the_line_by_Å": 0.39, "bonded_to": "3 O and 1 F", "its_shortest_bond_Å": 1.69, "Bader_charge_e": 2.49}, {"atom": "O", "depth_Å": 0.87, "off_the_line_by_Å": 1.55, "bonded_to": "2 Al", "its_shortest_bond_Å": 1.69, "Bader_charge_e": -1.62}, {"atom": "O", "depth_Å": 1.13, "off_the_line_by_Å": 1.6, "bonded_to": "3 Al", "its_shortest_bond_Å": 1.78, "Bader_charge_e": -1.67}, {"atom": "O", "depth_Å": 3.12, "off_the_line_by_Å": 0.58, "bonded_to": "3 Al", "its_shortest_bond_Å": 1.75, "Bader_charge_e": -1.67}], "outcome_in_r²SCAN": "The Ar is reflected, and keeps 2.15 eV (6.1% of its energy). Nothing else leaves within 282 fs. Once relaxed, atoms of the slab that have moved by over 1 Å: 2 Al and 2 O (the deepest began 4.0 Å beneath the host's top), of which 1 took a like atom's place. The furthest move is 2.59 Å. Bonds between its remaining atoms that are broken: 6 Al–O and 1 Al–F. New ones: 7 Al–O (1.75 to 2.21 Å).", "the_trajectory_in_r²SCAN": {"fs": 282, "steps": 129, "the_projectile's_greatest_depth_Å": 0.34, "its_closest_approaches_Å": {"Al": 1.44, "F": 2.29, "O": 1.91}, "what_came_clear": [{"what": "Ar", "through": "the top", "clear_after_fs": 222, "kinetic_energy_far_away_eV": 2.15, "degrees_from_the_normal": 36, "turned_by_degrees": 144, "cost_of_the_rest_of_its_way_when_taken_out_eV": 0.02}], "greatest_kinetic_energy_of_one_of_the_slab's_atoms_eV": {"Al": {"in_the_trajectory": 13.02, "from_a_head-on_collision_of_two_free_atoms": 33.69}, "O": {"in_the_trajectory": 12.37, "from_a_head-on_collision_of_two_free_atoms": 28.59}, "F": {"in_the_trajectory": 0.38, "from_a_head-on_collision_of_two_free_atoms": 30.58}}, "where_the_energy_is_at_the_end_eV": {"the_motion_of_all_that_left": 2.15, "the_motion_of_all_that_stayed": 7.24, "potential_energy": 12.57, "taken_up_by_friction": 13.16, "lost_by_the_total's_error": -0.12}, "some_steps": {"columns": ["fs", "the projectile's depth, Å", "its kinetic energy, eV", "its nearest atom, Å", "the slab's kinetic energy, eV", "the potential energy, eV"], "rows": [[1.0, -2.49, 35.03, "O 3.70", 0.0, -0.03], [6.0, -1.84, 35.02, "O 3.13", 0.0, -0.02], [11.0, -1.19, 34.56, "Al 2.57", 0.01, 0.42], [16.0, -0.55, 31.44, "Al 1.94", 0.12, 3.4], [22.4, 0.11, 10.23, "Al 1.44", 6.29, 18.55], [43.4, 0.29, 1.54, "O 2.41", 15.7, 17.73], [64.6, 0.02, 1.89, "O 2.73", 13.01, 19.05], [107.0, -0.83, 2.06, "O 2.95", 9.44, 19.37], [147.3, -1.79, 2.12, "F 2.78", 9.21, 17.46], [168.3, -2.31, 2.12, "F 2.74", 9.31, 16.21], [207.4, -3.33, 2.16, "F 3.36", 8.51, 14.84], [248.7, null, null, null, 8.18, 13.19]]}}, "the_hardest_collision": {"about": "The step with the greatest force on the projectile, before anything had left. Its potential energy counts from the slab at rest and the projectile far away, and is a single point in each method on r²SCAN's structures.", "fs": 22.4, "depth_Å": 0.11, "nearest_atom": "Al", "distance_Å": 1.44, "r²SCAN_force_eV_per_Å": 62.5, "the_projectile's_kinetic_energy_eV": 10.23, "potential_energy_eV": {"r²SCAN": 18.55, "r²SCAN+rVV10": 18.4, "PBEsol": 17.91, "RPBE": 19.3}, "the_methods'_spread": "1.39 eV, which is 4% of the impact's energy"}, "afterwards": {"about": "The slab was relaxed in r²SCAN to forces of 0.04 eV/Å, which can leave a few tenths of an eV of strain. The lasting energy is that of this slab, and of each atom or group that was taken out, relaxed and at rest, over the untouched slab's and the free projectile's. The other methods' are single points on r²SCAN's structures.", "lasting_energy_eV (negative is downhill)": {"r²SCAN": 4.67, "r²SCAN+rVV10": 4.73, "PBEsol": 4.19, "RPBE": 3.44}, "methods_on_its_sign": "they agree", "starting_places_with_no_like_atom_within_1_Å": "2 Al and 1 O", "the_furthest_moves_of_over_1_Å": ["O from -2.96 -0.76 -3.32 to -0.83 0.58 -2.73", "O from -0.49 0.31 -3.12 to 0.63 1.26 -4.54", "Al from -1.29 -0.98 -3.98 to -0.32 -0.39 -4.17", "Al from -3.58 0.93 -3.15 to -4.33 1.72 -3.24"]}, "starting_structure": {"about": "36 atoms at and beneath the first contact, relaxed in r²SCAN. All places are in Cartesian Å, with x and y from the aim, and z from the host's top. The line of flight crosses x = y = 0 at z = -0.03.", "cell": [[10.29, 10.699, 0.0], [-10.437, 10.699, 0.0], [0.0, 0.0, 25.4]], "r²SCAN_gap_on_these_k-points_eV": 4.71, "atoms": ["F -4.71 -1.56 -0.18", "O 2.89 -3.71 -0.84", "O 0.40 1.49 -0.87", "F -2.11 -0.26 -0.88", "O 0.26 -1.58 -1.13", "O 3.24 -1.29 -1.28", "O 1.58 4.22 -1.27", "O 3.26 1.75 -1.28", "O 0.11 -4.17 -1.32", "Al -0.39 0.07 -1.35", "O -2.63 -2.71 -1.50", "Al 1.64 2.46 -1.58", "Al 1.83 -2.42 -1.60", "Al -3.63 -1.20 -1.61", "Al -0.91 -2.86 -1.72", "O -4.80 0.34 -2.01", "Al 3.78 0.20 -2.06", "Al 0.26 5.03 -2.14", "Al -2.83 3.66 -2.23", "O -2.38 1.95 -2.45", "O -0.98 3.87 -2.54", "O -0.49 0.31 -3.12", "Al -3.58 0.93 -3.15", "Al -0.67 2.18 -3.32", "O -2.96 -0.76 -3.32", "O 1.21 2.37 -3.34", "O 1.94 -2.48 -3.35", "O -0.78 -2.59 -3.49", "O 3.07 0.20 -3.73", "Al -1.29 -0.98 -3.98", "Al 2.72 1.97 -4.27", "Al 0.74 -3.25 -4.49", "Al 2.64 -1.35 -4.73", "O -1.26 2.43 -5.04", "O 0.89 -1.55 -5.32", "O -1.63 -0.57 -5.68"]}, "run_times": ["r²SCAN relaxation in VASP (206 atoms): 4,001 s on 32 vCPUs (AMD EPYC).", "single points of a free atom or molecule in VASP, in several spin states (r²SCAN) (1 atoms): 32 s on 16 vCPUs (AMD EPYC).", "a leg of a r²SCAN trajectory in VASP, 4 runs (207 atoms): 2,230 to 7,519 s each on 32 vCPUs (AMD EPYC, Intel Xeon).", "r²SCAN relaxation in VASP, after an impact (206 atoms): 5,706 s on 32 vCPUs (AMD EPYC).", "single points in VASP (r²SCAN, r²SCAN+rVV10, PBEsol, RPBE), 3 runs (206 to 207 atoms): 430 to 693 s each on 32 vCPUs (AMD EPYC, Intel Xeon).", "single points of a free atom or molecule in VASP, in several spin states (r²SCAN, r²SCAN+rVV10, PBEsol, RPBE) (1 atoms): 54 s on 16 vCPUs (AMD EPYC).", "r²SCAN single point in VASP, with Bader's charges by critic2 (206 atoms): 301 s on 32 vCPUs (AMD EPYC)."]}